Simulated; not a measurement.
{"material": "P6₃/mmc Zr(10-10) on I4/mmm CaO₂(001)", "family": "metals on semiconductors and insulators", "design": {"substrate": "CaO2", "film": "Zr", "fit": 1}, "method": "One abrupt interface between two stoichiometric slabs in vacuum, at 0 K, with the film strained to the substrate. Indices are on the axes of each space group's standard setting. Each crystal was relaxed beforehand in r²SCAN+rVV10 in VASP. The learned potential PET-MAD ranked its faces and endings, and with D3 chose the arrangement, and but for magnetic metals and some other magnets set the film's thinning and inner displacements and each slab's far face, which DFT holds as they are. r²SCAN+rVV10 in our DFT code (PAW, 480 eV, dipole correction) relaxed up to 6 Å on each side of the interface, and the same atoms of each slab alone, for up to three pairs of endings. The values are those of the pair with the highest work of separation less the cost of its two cuts, which is the potential's less what the bare slabs gain in DFT. Band edges are those of the unstrained bulk crystals in HSE06, plus any spin–orbit shift from r²SCAN in VASP, lined up by the atoms' potentials in each slab's middle, and followed to the interface along any field there.", "check_against_measurements": {"summary": "The barriers were compared with published measurements on 249 pairs, whatever face was measured and with a pair's two barriers related by its measured gap, and were 0.45 eV off for electrons and 0.53 for holes (root mean square), with the largest misses on wide gaps. Their differences between two substrates under one metal beat predicting none, though for electrons only narrowly without the gaps of over 5 eV, but those between two metals on one substrate didn't: they were 0.44 eV off against 0.38, though 70% of those measured at 0.2 eV or more had the right sign. The works were compared with those of 62 pairs, mostly from liquid drops on ceramics or glass and then raised by 28% (the median by which the solid metals' calculated surface energies exceed their liquids' measured surface tensions), and were 0.76 J/m² too high on average, most of all on nitrides, SiC and diamond, and their differences were worse than predicting none (1.04 against 0.54 J/m²). The dipole is unchecked. Where two metals' barriers were calculated to differ by 0.65 eV or more, the measured difference was typically a third of that, so a ranking of metals is the calculation's, and may not hold in real contacts. The 25 electron barriers that were calculated at 0.6 eV or less, with 1.5 eV or more for holes, were 0.5 eV too low on average. About a fifth of the library was added after this comparison: most of its magnets, ordered alloys and semimetals, every crystal of over 24 atoms, and those with Pr, Nd or a noble gas. Eleven electron barriers with those metals, seven of them Cr's, were then 0.77 eV off, or 0.43 without Cr on BN, which was 2.2 eV too low. Three more were stopped unfinished.", "properties": {"electron barrier": {"bar": "missed, with an error in a change of substrate of 0.63 eV, against a bar of 0.40 and 1.31 for predicting no change", "least_change_taken_as_resolved": "0.65 eV"}, "hole barrier": {"bar": "missed, with an error in a change of substrate of 0.80 eV, against a bar of 0.40 and 1.71 for predicting no change", "least_change_taken_as_resolved": "0.8 eV"}}, "failed": {"a barrier's change between two metals on one substrate": "an error of 0.44 eV, against a bar of 0.40 and 0.38 for predicting no change", "work of separation": "an error in a change of 1.04 J/m², against a bar of 0.45 and 0.54 for predicting no change"}}, "known_limit": "Against measurements of liquid metals on crystals with a gap, this method's works of separation did worse than predicting no change. They are those of ideal, clean faces, and can be many times the measured ones, above all on diamond, SiC and nitrides. Our DFT code often warns that a k-mesh, which is shifted off Γ, lacks the crystal's symmetry. For 107 bulk crystals with that warning, the HSE06 gaps were within 0.1 eV of VASP's. Its effect on the slabs is untested.", "warnings": ["Nothing tests how far the two crystals would react in time, or whether this interface could be grown. Other faces, endings or oxygen contents can give very different values."], "caution": "Some of these results are doubtful; see the notes after them.", "substrate": {"formula": "CaO2", "space_group": "I4/mmm", "lattice_lengths_A": [3.273, 3.273, 6.634], "face": "(001)", "cells_in_the_ending": 1, "outer_planes_before_relaxing": "O, Ca at 0.8 Å, O at 1.5 Å", "on_the_relaxed_bare_face": "each element's outermost atom lies at a depth of 0.0 Å for O and 0.8 Å for Ca", "hse06_gap_eV": 5.11, "r2scan_rvv10_gap_without_spin_orbit_coupling_eV": 3.51, "spin_orbit_coupling_included": false, "bare_ionisation_energy_eV": 6.44, "bare_electron_affinity_eV": 1.33}, "film": {"formula": "Zr", "space_group": "P6_3/mmc", "lattice_lengths_A": [3.236, 3.236, 5.14], "face": "(10-10)", "cells_in_the_ending": 1, "outer_planes_before_relaxing": "Zr, Zr at 0.9 Å, Zr at 2.8 Å", "note": "The lattice lengths are the unstrained crystal's, and the bare levels the strained film's.", "bare_work_function_eV": 3.66}, "fit": "2 cells of Zr(10-10) on 3 of CaO₂(001), with [1-210] along [100], in 32.1 Å² and 74 atoms; the film is strained by +1.1% and −4.5% in the plane and +1.3% along its normal", "values": {"electron_barrier_eV": 3.83, "hole_barrier_eV": 1.28, "work_of_separation_J_per_m2": 11.78, "shortest_distance_across_A": 1.92, "interface_dipole_eV": -1.5}, "standard_errors": {}, "definitions": {"electron_barrier_eV": "The substrate's conduction edge less the Fermi level.", "hole_barrier_eV": "The Fermi level less the substrate's valence edge.", "work_of_separation_J_per_m2": "The energy to part the interface into two relaxed slabs, with the film still strained.", "shortest_distance_across_A": "The shortest distance between an atom of the substrate and one of the film.", "interface_dipole_eV": "How far joining raises the film's levels against the substrate's, from where a common vacuum level puts them."}, "search": ["the learned potential PET-MAD, with D3's dispersion, relaxed 32 placings, and has a work of separation of 10.81 J/m² for this one", "CaO₂ ends, before relaxing and in one cell of its face, in O, Ca at 0.8 Å, O at 1.5 Å", "Zr ends, before relaxing and in one cell of its face, in Zr, Zr at 0.9 Å, Zr at 2.8 Å"], "other_endings": [], "bonding": "shortest distance across 1.92 Å (Zr–O, the film's atom first); contacts within 1.17 times their covalent radii and 0.7 Å of both atoms' shortest: Zr–O 37.3 per nm² at 1.92–2.16 Å", "structure": {"cell_A": [[3.273, 0.0, 0.0], [0.0, 9.819, 0.0], [0.0, 0.0, 46.08]], "symbols": "O Ca O O Ca O O Ca O O Ca O O Ca O O Ca O O Ca O O Ca O O Ca O O Ca O O Ca O O Ca O O Ca O O Ca O O Ca O O Ca O O Ca O O Ca O Zr Zr Zr Zr Zr Zr Zr Zr Zr Zr Zr Zr Zr Zr Zr Zr Zr Zr Zr Zr", "substrate_atoms": 54, "positions_from_the_learned_potential_A": [[3.27, 9.81, 6.88], [1.63, 1.63, 7.7], [3.27, 9.81, 8.39], [1.62, 1.64, 10.24], [3.26, 0.0, 11.0], [1.64, 1.64, 11.74], [0.0, 0.0, 13.55], [1.64, 1.64, 14.3], [0.0, 0.0, 15.05], [1.64, 1.64, 16.87], [0.0, 0.0, 17.62], [1.64, 1.64, 18.37], [0.0, 0.0, 20.18], [1.63, 1.64, 20.96], [0.01, 9.55, 21.65], [1.64, 1.62, 23.42], [0.01, 0.1, 23.82], [0.01, 3.04, 26.14], [3.27, 3.26, 6.88], [1.63, 4.9, 7.7], [3.27, 3.27, 8.39], [1.62, 4.91, 10.24], [3.26, 3.27, 11.0], [1.64, 4.91, 11.74], [0.0, 3.27, 13.55], [1.64, 4.91, 14.3], [0.0, 3.27, 15.05], [1.64, 4.91, 16.87], [0.0, 3.27, 17.62], [1.64, 4.91, 18.37], [0.0, 3.27, 20.18], [1.64, 4.92, 20.67], [0.02, 3.5, 21.66], [1.64, 4.86, 24.5], [0.01, 3.15, 23.83], [1.64, 6.53, 26.76], [3.27, 6.54, 6.88], [1.63, 8.18, 7.7], [3.27, 6.54, 8.39], [1.62, 8.19, 10.24], [3.26, 6.55, 11.0], [1.64, 8.18, 11.74], [0.0, 6.55, 13.55], [1.64, 8.18, 14.3], [0.0, 6.55, 15.05], [1.64, 8.18, 16.87], [0.0, 6.55, 17.62], [1.64, 8.18, 18.37], [0.0, 6.55, 20.18], [1.64, 8.16, 20.67], [0.04, 6.52, 21.73], [1.64, 8.21, 24.5], [0.01, 6.53, 24.17], [0.01, 0.2, 26.13], [0.03, 6.53, 39.2], [1.67, 8.98, 38.26], [1.67, 6.53, 36.42], [0.03, 8.98, 35.48], [0.05, 6.52, 33.62], [1.68, 8.98, 32.68], [1.64, 6.53, 30.92], [0.0, 8.97, 29.77], [0.01, 6.54, 28.16], [1.64, 8.7, 26.54], [0.03, 1.62, 39.2], [1.67, 4.07, 38.26], [1.67, 1.62, 36.42], [0.03, 4.07, 35.48], [0.05, 1.61, 33.62], [1.68, 4.07, 32.68], [1.63, 1.62, 30.68], [0.0, 4.09, 29.76], [0.01, 1.62, 27.64], [1.64, 4.36, 26.55]], "relaxed_positions_A": [[3.27, 9.81, 6.88], [1.63, 1.63, 7.7], [3.27, 9.81, 8.39], [1.62, 1.64, 10.24], [3.26, 0.0, 11.0], [1.64, 1.64, 11.74], [0.0, 0.0, 13.55], [1.64, 1.64, 14.3], [0.0, 0.0, 15.05], [1.64, 1.64, 16.87], [0.0, 0.0, 17.62], [1.64, 1.64, 18.37], [0.0, 0.0, 20.18], [1.64, 1.64, 20.84], [0.01, 9.75, 21.67], [1.66, 1.63, 23.85], [0.03, 0.09, 23.89], [0.03, 3.08, 26.52], [3.27, 3.26, 6.88], [1.63, 4.9, 7.7], [3.27, 3.27, 8.39], [1.62, 4.91, 10.24], [3.26, 3.27, 11.0], [1.64, 4.91, 11.74], [0.0, 3.27, 13.55], [1.64, 4.91, 14.3], [0.0, 3.27, 15.05], [1.64, 4.91, 16.87], [0.0, 3.27, 17.62], [1.64, 4.91, 18.37], [0.0, 3.27, 20.18], [1.64, 5.09, 20.71], [0.01, 3.33, 21.67], [1.66, 4.75, 24.84], [0.03, 3.17, 23.89], [1.66, 6.54, 27.13], [3.27, 6.54, 6.88], [1.63, 8.18, 7.7], [3.27, 6.54, 8.39], [1.62, 8.19, 10.24], [3.26, 6.55, 11.0], [1.64, 8.18, 11.74], [0.0, 6.55, 13.55], [1.64, 8.18, 14.3], [0.0, 6.55, 15.05], [1.64, 8.18, 16.87], [0.0, 6.55, 17.62], [1.64, 8.18, 18.37], [0.0, 6.55, 20.18], [1.64, 8.0, 20.71], [1.62, 6.54, 22.52], [1.66, 8.33, 24.84], [-0.01, 6.54, 23.87], [0.03, 0.18, 26.52], [0.01, 6.54, 39.53], [1.65, 9.0, 38.59], [1.65, 6.54, 36.76], [0.01, 9.0, 35.82], [0.03, 6.54, 33.95], [1.66, 8.99, 33.01], [1.66, 6.54, 31.22], [0.02, 8.97, 30.1], [0.03, 6.54, 28.53], [1.66, 8.66, 26.73], [0.01, 1.63, 39.53], [1.65, 4.09, 38.59], [1.65, 1.63, 36.76], [0.01, 4.09, 35.82], [0.03, 1.63, 33.95], [1.66, 4.08, 33.01], [1.66, 1.63, 31.02], [0.02, 4.1, 30.1], [0.03, 1.63, 27.91], [1.66, 4.42, 26.73]], "largest_force_eV_per_A": 0.068}, "notes_on_the_results": {"warnings": ["The joined cell has rearranged, moving an atom of O in CaO₂ by 2.9 Å, and another search could end elsewhere.", "The crystals have begun to react or mix, and the values include that. These atoms have lost at least half of their shortest bonds to their own crystal, and are bonded to the other: 5 O of CaO₂ (from O to Zr)."]}, "run_times": ["structure search with the learned potential PET-MAD and D3 (74 atoms): 186 s on 16 vCPUs (AMD EPYC).", "r²SCAN+rVV10 potentials and edges of a bulk crystal in our DFT code (3 atoms): 4 s on 16 vCPUs (AMD EPYC).", "HSE06 band edges of a bulk crystal in our DFT code (3 atoms): 6 s on 16 vCPUs (AMD EPYC).", "r²SCAN+rVV10 relaxation of a slab in our DFT code, 3 runs (20 to 74 atoms): 40 to 412 s each on 16 vCPUs (AMD EPYC).", "r²SCAN+rVV10 single point of a slab in our DFT code, 3 runs (20 to 74 atoms): 26 to 320 s each on 16 vCPUs (AMD EPYC)."]}